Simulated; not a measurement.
{"material": "P6₃/mmc WSe₂(0001) on Pnma SrCO₃(001)", "family": "junctions of semiconductors and insulators", "design": {"substrate": "SrCO3", "film": "WSe2", "fit": 1}, "method": "One abrupt interface between two stoichiometric slabs in vacuum, at 0 K, with the film strained to the substrate. Indices are on the axes of each space group's standard setting. Each crystal was relaxed beforehand in r²SCAN+rVV10 in VASP. The learned potential PET-MAD ranked its faces and endings, and with D3 chose the arrangement, and but for magnetic metals and some other magnets set the film's thinning and inner displacements and each slab's far face, which DFT holds as they are. r²SCAN+rVV10 in our DFT code (PAW, 480 eV, dipole correction) relaxed up to 6 Å on each side of the interface, and the same atoms of each slab alone, for up to three pairs of endings. The values are those of the pair with the highest work of separation less the cost of its two cuts, which is the potential's less what the bare slabs gain in DFT. Band edges are those of the unstrained bulk crystals in HSE06, plus any spin–orbit shift from r²SCAN in VASP, lined up by the atoms' potentials in each slab's middle, and followed to the interface along any field there.", "check_against_measurements": {"summary": "The valence offsets were compared with published measurements on 103 pairs, whatever face was measured, and the conduction offsets on 40, many of them derived from measured gaps. They were 0.91 and 0.93 eV off (root mean square). Half of the valence offsets were within 0.38 eV, but 19 missed by over 1 eV, and the worst by 3.9 eV. Sorted afterwards, those with a face that is said to be made neutral by a partly filled plane, or with a warning of a field, did no better than predicting no change, and those with a gap of over 6 eV were about 1.2 eV off. The work and the dipole are unchecked. About a fifth of the library was added after this comparison: most of its magnets, ordered alloys and semimetals, every crystal of over 24 atoms, and those with Pr, Nd or a noble gas.", "properties": {"valence offset": {"bar": "missed, with a mean error in a change of 0.92 eV, against a bar of 0.35 and 1.76 for predicting no change", "least_change_taken_as_resolved": "0.95 eV"}, "conduction offset": {"bar": "missed, with a mean error in a change of 0.70 eV, against a bar of 0.35 and 1.42 for predicting no change", "least_change_taken_as_resolved": "0.95 eV"}}}, "warnings": ["Nothing tests how far the two crystals would react in time, or whether this interface could be grown. Other faces, endings or oxygen contents can give very different values."], "substrate": {"formula": "SrCO3", "space_group": "Pnma", "lattice_lengths_A": [5.914, 5.107, 8.407], "face": "(001)", "cells_in_the_ending": 1, "outer_planes_before_relaxing": "SrO, O₂ at 0.8 Å, C₂ at 1.4 Å, O₂ at 2.0 Å", "on_the_relaxed_bare_face": "each element's outermost atom lies at a depth of 0.0 Å for O, 0.2 Å for Sr and 1.3 Å for C", "hse06_gap_eV": 6.4, "r2scan_rvv10_gap_without_spin_orbit_coupling_eV": 5.05, "spin_orbit_coupling_included": true, "bare_ionisation_energy_eV": 5.79, "bare_electron_affinity_eV": -0.61}, "film": {"formula": "WSe2", "space_group": "P6_3/mmc", "lattice_lengths_A": [3.299, 3.299, 13.083], "face": "(0001)", "cells_in_the_ending": 1, "outer_planes_before_relaxing": "Se, W at 1.7 Å", "on_the_relaxed_bare_face": "each element's outermost atom lies at a depth of 0.0 Å for Se and 1.6 Å for W", "note": "The lattice lengths are the unstrained crystal's, and the bare levels the strained film's.", "hse06_gap_eV": 1.42, "r2scan_rvv10_gap_without_spin_orbit_coupling_eV": 1.12, "spin_orbit_coupling_included": true, "bare_ionisation_energy_eV": 5.28, "bare_electron_affinity_eV": 3.86}, "fit": "6 cells of WSe₂(0001) on 2 of SrCO₃(001), with [1-100] along [100], in 60.4 Å² and 172 atoms; the film is strained by +3.5% and +3.2% in the plane and −1.3% along its normal", "values": {"valence_offset_eV": 0.79, "conduction_offset_eV": -4.2, "work_of_separation_J_per_m2": 0.3, "shortest_distance_across_A": 3.15, "interface_dipole_eV": 0.27, "alignment": "straddling (type I), with the lower conduction edge in WSe₂ and the higher valence edge in WSe₂"}, "standard_errors": {}, "definitions": {"valence_offset_eV": "The film's valence edge less the substrate's.", "conduction_offset_eV": "The film's conduction edge less the substrate's.", "work_of_separation_J_per_m2": "The energy to part the interface into two relaxed slabs, with the film still strained.", "shortest_distance_across_A": "The shortest distance between an atom of the substrate and one of the film.", "interface_dipole_eV": "How far joining raises the film's levels against the substrate's, from where a common vacuum level puts them."}, "search": ["the learned potential PET-MAD, with D3's dispersion, relaxed 32 placings, and has a work of separation of 0.34 J/m² for this one", "SrCO₃ ends, before relaxing and in one cell of its face, in SrO, O₂ at 0.8 Å, C₂ at 1.4 Å, O₂ at 2.0 Å", "WSe₂ ends, before relaxing and in one cell of its face, in Se, W at 1.7 Å"], "other_endings": [], "bonding": "shortest distance across 3.15 Å (Se–O, the film's atom first); contacts within 1.17 times their covalent radii and 0.7 Å of both atoms' shortest: Se–Sr 6.6 per nm² at 3.23–3.59 Å", "structure": {"cell_A": [[0.0, 5.914, 0.0], [-10.215, 0.0, 0.0], [0.0, 0.0, 60.48]], "symbols": "Sr O O O C C O O O Sr Sr O O O C C O O O Sr Sr O O O C C O O O Sr Sr O O O C C O O O Sr Sr O O O C C O O O Sr Sr O O O C C O O O Sr Sr O O O C C O O O Sr Sr O O O C C O O O Sr Sr O O O C C O O O Sr Sr O O O C C O O O Sr Se W Se Se W Se Se W Se Se W Se Se W Se Se W Se Se W Se Se W Se Se W Se Se W Se Se W Se Se W Se Se W Se Se W Se Se W Se Se W Se Se W Se Se W Se Se W Se Se W Se Se W Se Se W Se Se W Se Se W Se", "substrate_atoms": 100, "positions_from_the_learned_potential_A": [[-3.83, 1.6, 7.84], [-1.28, 0.75, 7.59], [-0.15, 3.47, 8.45], [-2.4, 3.47, 8.44], [-1.28, 0.56, 8.85], [-1.28, 3.49, 9.06], [-0.17, 0.5, 9.52], [-2.39, 0.51, 9.52], [-1.28, 3.57, 10.36], [-3.83, 4.47, 10.4], [-1.28, 1.45, 11.79], [-3.83, 2.36, 11.83], [-4.95, 5.39, 12.61], [-2.71, 5.39, 12.61], [-3.83, 2.43, 13.11], [-3.83, 5.39, 13.26], [-4.95, 2.43, 13.76], [-2.71, 2.43, 13.76], [-3.83, 5.33, 14.55], [-1.28, 4.4, 14.58], [-3.83, 1.52, 15.99], [-1.28, 0.59, 16.03], [-0.16, 3.48, 16.81], [-2.4, 3.48, 16.81], [-1.28, 0.53, 17.32], [-1.28, 3.48, 17.46], [-0.16, 0.53, 17.97], [-2.4, 0.53, 17.97], [-1.28, 3.54, 18.75], [-3.83, 4.48, 18.79], [-1.28, 1.44, 20.19], [-3.83, 2.37, 20.23], [-4.95, 5.39, 21.02], [-2.71, 5.39, 21.02], [-3.83, 2.43, 21.52], [-3.83, 5.39, 21.67], [-4.95, 2.43, 22.17], [-2.71, 2.43, 22.17], [-3.83, 5.32, 22.95], [-1.27, 4.4, 23.01], [-3.83, 1.51, 24.4], [-1.29, 0.61, 24.43], [-0.16, 3.48, 25.24], [-2.38, 3.47, 25.23], [-1.28, 0.53, 25.73], [-1.27, 3.52, 25.9], [-0.15, 0.51, 26.34], [-2.4, 0.51, 26.35], [-1.27, 3.7, 27.16], [-3.83, 4.54, 26.97], [-8.94, 1.6, 7.84], [-6.39, 0.75, 7.59], [-5.26, 3.47, 8.45], [-7.51, 3.47, 8.44], [-6.38, 0.56, 8.85], [-6.39, 3.49, 9.06], [-5.27, 0.5, 9.52], [-7.49, 0.51, 9.52], [-6.39, 3.57, 10.36], [-8.94, 4.47, 10.4], [-6.38, 1.45, 11.79], [-8.94, 2.36, 11.83], [-10.06, 5.39, 12.61], [-7.82, 5.39, 12.61], [-8.94, 2.43, 13.11], [-8.94, 5.39, 13.26], [-10.06, 2.43, 13.76], [-7.82, 2.43, 13.76], [-8.94, 5.33, 14.55], [-6.38, 4.4, 14.58], [-8.94, 1.52, 15.99], [-6.38, 0.59, 16.03], [-5.27, 3.48, 16.81], [-7.5, 3.48, 16.81], [-6.38, 0.53, 17.32], [-6.38, 3.48, 17.46], [-5.27, 0.53, 17.97], [-7.5, 0.53, 17.97], [-6.38, 3.54, 18.75], [-8.94, 4.48, 18.79], [-6.38, 1.44, 20.19], [-8.94, 2.37, 20.23], [-10.06, 5.39, 21.02], [-7.82, 5.39, 21.02], [-8.94, 2.43, 21.52], [-8.94, 5.39, 21.67], [-10.06, 2.43, 22.17], [-7.82, 2.43, 22.17], [-8.94, 5.32, 22.95], [-6.39, 4.4, 23.01], [-8.94, 1.51, 24.41], [-6.38, 0.61, 24.43], [-5.29, 3.47, 25.23], [-7.51, 3.49, 25.23], [-6.39, 0.53, 25.73], [-6.4, 3.53, 25.9], [-5.27, 0.5, 26.35], [-7.51, 0.52, 26.34], [-6.4, 3.7, 27.16], [-8.94, 4.55, 27.03], [-5.59, 4.51, 52.89], [-3.88, 5.5, 51.26], [-5.59, 4.52, 49.63], [-3.89, 5.51, 46.29], [-5.6, 4.52, 44.66], [-3.89, 5.51, 43.03], [-5.6, 4.52, 39.84], [-3.89, 5.51, 38.21], [-5.6, 4.52, 36.58], [-3.87, 5.51, 33.24], [-5.59, 4.51, 31.62], [-3.87, 5.52, 30.03], [-8.99, 4.51, 52.89], [-7.29, 5.5, 51.26], [-8.99, 4.52, 49.63], [-7.3, 5.51, 46.29], [-9.0, 4.52, 44.66], [-7.3, 5.51, 43.03], [-9.0, 4.52, 39.84], [-7.3, 5.51, 38.21], [-9.0, 4.52, 36.58], [-7.29, 5.52, 33.24], [-8.98, 4.54, 31.61], [-7.27, 5.52, 29.99], [-7.29, 1.56, 52.89], [-5.59, 2.54, 51.26], [-7.29, 1.56, 49.63], [-5.6, 2.55, 46.29], [-7.3, 1.56, 44.66], [-5.6, 2.55, 43.03], [-7.3, 1.56, 39.84], [-5.6, 2.55, 38.21], [-7.3, 1.56, 36.58], [-5.59, 2.56, 33.25], [-7.28, 1.58, 31.61], [-5.57, 2.55, 29.99], [-2.18, 4.51, 52.89], [-0.48, 5.5, 51.26], [-2.18, 4.52, 49.63], [-0.49, 5.51, 46.29], [-2.19, 4.52, 44.66], [-0.49, 5.51, 43.03], [-2.19, 4.52, 39.84], [-0.49, 5.51, 38.21], [-2.19, 4.52, 36.58], [-0.46, 5.52, 33.24], [-2.16, 4.51, 31.62], [-0.47, 5.52, 29.98], [-0.48, 1.56, 52.89], [-8.99, 2.54, 51.26], [-0.48, 1.56, 49.63], [-9.0, 2.55, 46.29], [-0.49, 1.56, 44.66], [-9.0, 2.55, 43.03], [-0.49, 1.56, 39.84], [-9.0, 2.55, 38.21], [-0.49, 1.56, 36.58], [-8.98, 2.56, 33.23], [-0.47, 1.58, 31.61], [-8.98, 2.56, 29.98], [-3.88, 1.56, 52.89], [-2.18, 2.54, 51.26], [-3.88, 1.56, 49.63], [-2.19, 2.55, 46.29], [-3.89, 1.56, 44.66], [-2.19, 2.55, 43.03], [-3.89, 1.56, 39.84], [-2.19, 2.55, 38.21], [-3.89, 1.56, 36.58], [-2.16, 2.56, 33.25], [-3.88, 1.59, 31.64], [-2.18, 2.55, 29.99]], "relaxed_positions_A": [[-3.83, 1.6, 7.84], [-1.28, 0.75, 7.59], [-0.15, 3.47, 8.45], [-2.4, 3.47, 8.44], [-1.28, 0.56, 8.85], [-1.28, 3.49, 9.06], [-0.17, 0.5, 9.52], [-2.39, 0.51, 9.52], [-1.28, 3.57, 10.36], [-3.83, 4.47, 10.4], [-1.28, 1.45, 11.79], [-3.83, 2.36, 11.83], [-4.95, 5.39, 12.61], [-2.71, 5.39, 12.61], [-3.83, 2.43, 13.11], [-3.83, 5.39, 13.26], [-4.95, 2.43, 13.76], [-2.71, 2.43, 13.76], [-3.83, 5.33, 14.55], [-1.28, 4.4, 14.58], [-3.83, 1.52, 15.99], [-1.28, 0.59, 16.03], [-0.16, 3.48, 16.81], [-2.4, 3.48, 16.81], [-1.28, 0.53, 17.32], [-1.28, 3.48, 17.46], [-0.16, 0.53, 17.97], [-2.4, 0.53, 17.97], [-1.28, 3.54, 18.75], [-3.83, 4.48, 18.79], [-1.28, 1.44, 20.19], [-3.83, 2.37, 20.23], [-4.95, 5.39, 21.02], [-2.71, 5.39, 21.02], [-3.83, 2.43, 21.52], [-3.83, 5.39, 21.67], [-4.95, 2.43, 22.17], [-2.71, 2.43, 22.17], [-3.83, 5.32, 22.95], [-1.27, 4.41, 23.0], [-3.83, 1.52, 24.39], [-1.28, 0.6, 24.44], [-0.15, 3.48, 25.24], [-2.38, 3.47, 25.22], [-1.28, 0.55, 25.74], [-1.27, 3.52, 25.89], [-0.15, 0.53, 26.36], [-2.4, 0.53, 26.36], [-1.27, 3.7, 27.16], [-3.83, 4.55, 26.93], [-8.94, 1.6, 7.84], [-6.39, 0.75, 7.59], [-5.26, 3.47, 8.45], [-7.51, 3.47, 8.44], [-6.38, 0.56, 8.85], [-6.39, 3.49, 9.06], [-5.27, 0.5, 9.52], [-7.49, 0.51, 9.52], [-6.39, 3.57, 10.36], [-8.94, 4.47, 10.4], [-6.38, 1.45, 11.79], [-8.94, 2.36, 11.83], [-10.06, 5.39, 12.61], [-7.82, 5.39, 12.61], [-8.94, 2.43, 13.11], [-8.94, 5.39, 13.26], [-10.06, 2.43, 13.76], [-7.82, 2.43, 13.76], [-8.94, 5.33, 14.55], [-6.38, 4.4, 14.58], [-8.94, 1.52, 15.99], [-6.38, 0.59, 16.03], [-5.27, 3.48, 16.81], [-7.5, 3.48, 16.81], [-6.38, 0.53, 17.32], [-6.38, 3.48, 17.46], [-5.27, 0.53, 17.97], [-7.5, 0.53, 17.97], [-6.38, 3.54, 18.75], [-8.94, 4.48, 18.79], [-6.38, 1.44, 20.19], [-8.94, 2.37, 20.23], [-10.06, 5.39, 21.02], [-7.82, 5.39, 21.02], [-8.94, 2.43, 21.52], [-8.94, 5.39, 21.67], [-10.06, 2.43, 22.17], [-7.82, 2.43, 22.17], [-8.94, 5.32, 22.95], [-6.39, 4.41, 23.0], [-8.94, 1.52, 24.39], [-6.38, 0.6, 24.44], [-5.29, 3.47, 25.22], [-7.51, 3.48, 25.24], [-6.39, 0.55, 25.74], [-6.4, 3.53, 25.89], [-5.26, 0.53, 26.36], [-7.51, 0.53, 26.36], [-6.39, 3.71, 27.15], [-8.94, 4.56, 26.99], [-5.57, 4.51, 52.76], [-3.87, 5.5, 51.13], [-5.57, 4.51, 49.51], [-3.88, 5.5, 46.17], [-5.58, 4.52, 44.54], [-3.88, 5.5, 42.91], [-5.58, 4.52, 39.71], [-3.88, 5.5, 38.08], [-5.58, 4.52, 36.45], [-3.88, 5.49, 33.22], [-5.59, 4.5, 31.6], [-3.88, 5.51, 30.01], [-8.97, 4.51, 52.76], [-7.27, 5.5, 51.13], [-8.97, 4.51, 49.51], [-7.28, 5.5, 46.17], [-8.98, 4.52, 44.54], [-7.28, 5.5, 42.91], [-8.98, 4.52, 39.71], [-7.28, 5.5, 38.08], [-8.98, 4.52, 36.45], [-7.29, 5.5, 33.22], [-8.98, 4.52, 31.58], [-7.27, 5.51, 29.96], [-7.27, 1.55, 52.76], [-5.57, 2.54, 51.13], [-7.27, 1.55, 49.51], [-5.58, 2.55, 46.17], [-7.28, 1.56, 44.54], [-5.58, 2.55, 42.91], [-7.28, 1.56, 39.71], [-5.58, 2.55, 38.08], [-7.28, 1.56, 36.45], [-5.59, 2.54, 33.23], [-7.27, 1.56, 31.58], [-5.57, 2.54, 29.96], [-2.16, 4.51, 52.76], [-0.46, 5.5, 51.13], [-2.16, 4.51, 49.51], [-0.47, 5.5, 46.17], [-2.17, 4.52, 44.54], [-0.47, 5.5, 42.91], [-2.17, 4.52, 39.71], [-0.47, 5.5, 38.08], [-2.17, 4.52, 36.45], [-0.46, 5.51, 33.22], [-2.16, 4.5, 31.6], [-0.48, 5.51, 29.96], [-0.46, 1.55, 52.76], [-8.97, 2.54, 51.13], [-0.46, 1.55, 49.51], [-8.98, 2.55, 46.17], [-0.47, 1.56, 44.54], [-8.98, 2.55, 42.91], [-0.47, 1.56, 39.71], [-8.98, 2.55, 38.08], [-0.47, 1.56, 36.45], [-8.98, 2.55, 33.2], [-0.48, 1.56, 31.58], [-8.98, 2.54, 29.95], [-3.87, 1.55, 52.76], [-2.16, 2.54, 51.13], [-3.87, 1.55, 49.51], [-2.17, 2.55, 46.17], [-3.88, 1.56, 44.54], [-2.17, 2.55, 42.91], [-3.88, 1.56, 39.71], [-2.17, 2.55, 38.08], [-3.88, 1.56, 36.45], [-2.16, 2.54, 33.23], [-3.88, 1.58, 31.61], [-2.19, 2.54, 29.96]], "largest_force_eV_per_A": 0.048}, "run_times": ["structure search with the learned potential PET-MAD and D3 (172 atoms): 529 s on 16 vCPUs (AMD EPYC).", "r²SCAN+rVV10 potentials and edges of a bulk crystal in our DFT code, 2 runs (6 to 20 atoms): 6 to 7 s each on 16 vCPUs (AMD EPYC).", "HSE06 band edges of a bulk crystal in our DFT code, 2 runs (6 to 20 atoms): 9 to 15 s each on 16 vCPUs (AMD EPYC).", "r²SCAN+rVV10 relaxation of a slab in our DFT code, 3 runs (72 to 172 atoms): 81 to 806 s each on 16 vCPUs (AMD EPYC).", "r²SCAN+rVV10 single point of a slab in our DFT code, 3 runs (72 to 172 atoms): 56 to 241 s each on 16 vCPUs (AMD EPYC, Intel Xeon)."]}